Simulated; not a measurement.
{"formula": "LaCmO2Br2", "space_group": "P4mm", "property": "magnetic ground state among collinear orders", "method": {"name": "r²SCAN+rVV10", "program": "dft", "known_error": "On compounds of Ce, Yb and the actinides in our tests, it told rightly whether a magnet has a net moment or is an antiferromagnet in 29 of 41, and gave moments to 30 of 43 that have no magnetic order."}, "notes": ["The moments are spins alone, and a site's is that within a sphere whose radius is about 0.4 of its atom's shortest bond.", "The values with spin–orbit coupling rest on a further run, with no atom moved and the spins started along c. All the others leave it out.", "Nearly all the compounds of Cm from which the hull is built are copies of like elements' compounds, so a missing competing phase is likelier than usual.", "The gap in r²SCAN+rVV10 is typically 20 to 30% too narrow, by our tests.", "With spin–orbit coupling a gap in r²SCAN+rVV10 is usually too narrow, so it needn't be nearer the real one than the gap without."], "caution": "Some of these results are doubtful; see the notes after them.", "values": {"magnetic_order": "antiferromagnetic", "kind_of_order_is_decided_in_this_method": true, "net_moment_μB_per_formula_unit": 0.0, "site_moments_μB": {"Cm": [6.38, -6.38]}, "with_spin_orbit": {"sizes_of_spin_moments_μB": {"Cm": 6.21}}, "without_it_on_the_same_k_points": {"sizes_of_spin_moments_μB": {"Cm": 6.38}}, "list_of_orders": [{"order": "the ground state's order (spins opposed in all of the Cm–Cm pairs at 4.06 Å and all at 7.50 Å)", "energy_meV_per_magnetic_atom": -7.9}, {"order": "spins opposed in all of the Cm–Cm pairs at 4.06 Å and none at 7.50 Å", "energy_meV_per_magnetic_atom": -7.9}, {"order": "spins opposed in half of the Cm–Cm pairs at 4.06 Å and none at 7.50 Å", "energy_meV_per_magnetic_atom": -3.9}, {"order": "spins opposed in half of the Cm–Cm pairs at 4.06 Å and all at 7.50 Å", "energy_meV_per_magnetic_atom": -3.9}, {"order": "parallel spins", "energy_meV_per_magnetic_atom": 0}]}, "structure": {"cell": {"a": 4.061, "c": 7.495}, "sites": [["La", "1a", 0, 0, 0], ["Cm", "1b", 0.5, 0.5, 0.3187], ["O", "2c", 0.5, 0, 0.1648], ["Br", "1a", 0, 0, 0.5183], ["Br", "1b", 0.5, 0.5, 0.7986]], "relaxed_in": "r²SCAN+rVV10", "starting_structure": "a guess, made by putting other elements into another crystal's structure, with its cell estimated from like compounds, by learned potentials and a fit to DFT's volumes"}, "ground_state": {"method": "r²SCAN+rVV10", "program": "dft", "energy_above_hull_meV_per_atom": 9}, "notes_on_the_results": {"notes": ["By their coarse meshes of k-points, the list's energies can be several meV off.", "The crystal's relaxation moved far from the starting structure.", "The crystal's strongest bonds, judged by their lengths, formed layers before its relaxation, and now form a three-dimensional network.", "Spins are opposed in all of the Cm–Cm pairs at 4.06 Å and in none at 5.74 Å. The spins form alternating (111) layers, 2.7 Å apart.", "This is the lowest state found from ten collinear starts. The list's distances and energies, per Cm, are from rougher runs with fewer k-points, on the structure relaxed from parallel spins. With the full k-points, and relaxed only where that promised a gain, this state lies 7.9 meV per Cm below parallel spins. Relaxing this order promised next to no gain, so its structure is the one to which the parallel start relaxed. The list leaves out further states, from 0.0 up."]}}